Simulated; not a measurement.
{"material": "Fm-3m Pd(111) on R-3 ZnGeO₃(0001)", "family": "metals on semiconductors and insulators", "design": {"substrate": "ZnGeO3", "film": "Pd", "fit": 1}, "method": "One abrupt interface between two stoichiometric slabs in vacuum, at 0 K, with the film strained to the substrate. Indices are on the axes of each space group's standard setting. Each crystal was relaxed beforehand in r²SCAN+rVV10 in VASP. The learned potential PET-MAD ranked its faces and endings, and with D3 chose the arrangement, and but for magnetic metals and some other magnets set the film's thinning and inner displacements and each slab's far face, which DFT holds as they are. r²SCAN+rVV10 in our DFT code (PAW, 480 eV, dipole correction) relaxed up to 6 Å on each side of the interface, and the same atoms of each slab alone, for up to three pairs of endings. The values are those of the pair with the highest work of separation less the cost of its two cuts, which is the potential's less what the bare slabs gain in DFT. Band edges are those of the unstrained bulk crystals in HSE06, plus any spin–orbit shift from r²SCAN in VASP, lined up by the atoms' potentials in each slab's middle, and followed to the interface along any field there.", "check_against_measurements": {"summary": "The barriers were compared with published measurements on 249 pairs, whatever face was measured and with a pair's two barriers related by its measured gap, and were 0.45 eV off for electrons and 0.53 for holes (root mean square), with the largest misses on wide gaps. Their differences between two substrates under one metal beat predicting none, though for electrons only narrowly without the gaps of over 5 eV, but those between two metals on one substrate didn't: they were 0.44 eV off against 0.38, though 70% of those measured at 0.2 eV or more had the right sign. The works were compared with those of 62 pairs, mostly from liquid drops on ceramics or glass and then raised by 28% (the median by which the solid metals' calculated surface energies exceed their liquids' measured surface tensions), and were 0.76 J/m² too high on average, most of all on nitrides, SiC and diamond, and their differences were worse than predicting none (1.04 against 0.54 J/m²). The dipole is unchecked. Where two metals' barriers were calculated to differ by 0.65 eV or more, the measured difference was typically a third of that, so a ranking of metals is the calculation's, and may not hold in real contacts. The 25 electron barriers that were calculated at 0.6 eV or less, with 1.5 eV or more for holes, were 0.5 eV too low on average. About a fifth of the library was added after this comparison: most of its magnets, ordered alloys and semimetals, every crystal of over 24 atoms, and those with Pr, Nd or a noble gas. Eleven electron barriers with those metals, seven of them Cr's, were then 0.77 eV off, or 0.43 without Cr on BN, which was 2.2 eV too low. Three more were stopped unfinished.", "properties": {"electron barrier": {"bar": "missed, with an error in a change of substrate of 0.63 eV, against a bar of 0.40 and 1.31 for predicting no change", "least_change_taken_as_resolved": "0.65 eV"}, "hole barrier": {"bar": "missed, with an error in a change of substrate of 0.80 eV, against a bar of 0.40 and 1.71 for predicting no change", "least_change_taken_as_resolved": "0.8 eV"}}, "failed": {"a barrier's change between two metals on one substrate": "an error of 0.44 eV, against a bar of 0.40 and 0.38 for predicting no change", "work of separation": "an error in a change of 1.04 J/m², against a bar of 0.45 and 0.54 for predicting no change"}}, "known_limit": "Against measurements of liquid metals on crystals with a gap, this method's works of separation did worse than predicting no change. They are those of ideal, clean faces, and can be many times the measured ones, above all on diamond, SiC and nitrides. Our DFT code often warns that a k-mesh, which is shifted off Γ, lacks the crystal's symmetry. For 107 bulk crystals with that warning, the HSE06 gaps were within 0.1 eV of VASP's. Its effect on the slabs is untested.", "warnings": ["Nothing tests how far the two crystals would react in time, or whether this interface could be grown. Other faces, endings or oxygen contents can give very different values."], "substrate": {"formula": "ZnGeO3", "space_group": "R-3", "lattice_lengths_A": [4.965, 4.965, 13.788], "face": "(0001)", "cells_in_the_ending": 1, "outer_planes_before_relaxing": "Zn, O₃ at 0.8 Å, Ge₂ at 1.8 Å, O₃ at 2.9 Å", "on_the_relaxed_bare_face": "each element's outermost atom lies at a depth of 0.0 Å for Zn, 0.3 Å for O and 1.2 Å for Ge", "hse06_gap_eV": 4.46, "r2scan_rvv10_gap_without_spin_orbit_coupling_eV": 3.2, "spin_orbit_coupling_included": true, "bare_ionisation_energy_eV": 7.7, "bare_electron_affinity_eV": 3.23}, "film": {"formula": "Pd", "space_group": "Fm-3m", "lattice_lengths_A": [3.897, 3.897, 3.897], "face": "(111)", "cells_in_the_ending": 1, "outer_planes_before_relaxing": "Pd, Pd at 2.3 Å", "note": "The lattice lengths are the unstrained crystal's, and the bare levels the strained film's.", "bare_work_function_eV": 5.21}, "fit": "3 cells of Pd(111) on 1 of ZnGeO₃(0001), with [11-2] along [1-210], in 21.4 Å² and 58 atoms; the film is strained by +4.0% and +4.0% in the plane and −3.5% along its normal", "values": {"electron_barrier_eV": 1.42, "hole_barrier_eV": 3.04, "work_of_separation_J_per_m2": 1.49, "shortest_distance_across_A": 2.52, "interface_dipole_eV": 0.56}, "standard_errors": {}, "definitions": {"electron_barrier_eV": "The substrate's conduction edge less the Fermi level.", "hole_barrier_eV": "The Fermi level less the substrate's valence edge.", "work_of_separation_J_per_m2": "The energy to part the interface into two relaxed slabs, with the film still strained.", "shortest_distance_across_A": "The shortest distance between an atom of the substrate and one of the film.", "interface_dipole_eV": "How far joining raises the film's levels against the substrate's, from where a common vacuum level puts them."}, "search": ["the learned potential PET-MAD, with D3's dispersion, relaxed 32 placings, and has a work of separation of 1.60 J/m² for this one", "ZnGeO₃ ends, before relaxing and in one cell of its face, in Zn, O₃ at 0.8 Å, Ge₂ at 1.8 Å, O₃ at 2.9 Å"], "other_endings": [], "bonding": "shortest distance across 2.52 Å (Pd–O, the film's atom first); contacts within 1.17 times their covalent radii and 0.7 Å of both atoms' shortest: Pd–Zn 14.0 per nm² at 2.56–2.57 Å", "structure": {"cell_A": [[4.965, 0.0, 0.0], [-2.483, 4.3, 0.0], [0.0, 0.0, 43.2]], "symbols": "Zn O O O Ge Ge O O O Zn Zn O O O Ge Ge O O O Zn Zn O O O Ge Ge O O O Zn Zn O O O Ge Ge O O O Zn Pd Pd Pd Pd Pd Pd Pd Pd Pd Pd Pd Pd Pd Pd Pd Pd Pd Pd", "substrate_atoms": 40, "positions_from_the_learned_potential_A": [[-2.48, 4.3, 6.89], [1.58, 2.68, 7.17], [4.01, 1.6, 7.17], [1.86, 0.02, 7.17], [-0.0, 2.87, 8.13], [2.48, 1.43, 8.28], [0.87, 1.6, 9.28], [-1.53, 2.75, 9.28], [0.67, 4.25, 9.28], [2.48, 4.3, 10.1], [0.0, 2.87, 10.99], [4.11, 1.25, 11.78], [1.51, 0.12, 11.78], [1.83, 2.93, 11.78], [2.48, 1.43, 12.69], [2.48, 4.3, 12.99], [3.34, 0.19, 13.89], [0.97, 1.31, 13.89], [3.13, 2.8, 13.89], [-0.0, 2.87, 14.67], [2.48, 1.43, 15.6], [-0.86, 4.11, 16.38], [1.51, 2.99, 16.38], [-0.65, 1.5, 16.38], [0.0, 0.0, 17.28], [-0.0, 2.87, 17.58], [-1.62, 3.05, 18.49], [0.97, 4.18, 18.49], [0.65, 1.37, 18.49], [2.48, 1.43, 19.23], [4.96, 0.0, 20.17], [1.61, 2.7, 20.99], [4.01, 1.56, 20.99], [1.82, 0.05, 20.99], [-0.0, 2.87, 21.96], [2.48, 1.43, 22.11], [0.91, 1.62, 23.09], [-1.54, 2.7, 23.09], [0.62, 4.28, 23.09], [2.48, 4.3, 23.65], [4.14, 1.43, 36.31], [2.48, 4.29, 34.15], [3.31, 2.86, 32.01], [4.14, 1.42, 29.86], [4.96, 0.0, 27.66], [0.86, 1.5, 25.55], [1.65, 2.86, 36.31], [2.48, 1.43, 34.15], [0.83, 4.3, 32.01], [1.66, 2.88, 29.86], [2.48, 1.43, 27.73], [3.35, 2.8, 25.55], [-0.83, 4.3, 36.31], [-0.0, 2.86, 34.15], [0.83, 1.43, 32.01], [-0.84, 4.3, 29.86], [-0.0, 2.87, 27.73], [0.75, 4.3, 25.55]], "relaxed_positions_A": [[-2.48, 4.3, 6.89], [1.58, 2.68, 7.17], [4.01, 1.6, 7.17], [1.86, 0.02, 7.17], [-0.0, 2.87, 8.13], [2.48, 1.43, 8.28], [0.87, 1.6, 9.28], [-1.53, 2.75, 9.28], [0.67, 4.25, 9.28], [2.48, 4.3, 10.1], [0.0, 2.87, 10.99], [4.11, 1.25, 11.78], [1.51, 0.12, 11.78], [1.83, 2.93, 11.78], [2.48, 1.43, 12.69], [2.48, 4.3, 12.99], [3.34, 0.19, 13.89], [0.97, 1.31, 13.89], [3.13, 2.8, 13.89], [0.0, 2.87, 14.67], [2.48, 1.43, 15.6], [-0.86, 4.11, 16.38], [1.51, 2.99, 16.38], [-0.65, 1.5, 16.38], [0.0, 0.0, 17.28], [0.0, 2.87, 17.58], [-1.62, 3.05, 18.49], [0.97, 4.18, 18.49], [0.65, 1.37, 18.49], [2.48, 1.43, 19.25], [4.96, -0.0, 20.2], [1.61, 2.69, 20.98], [4.01, 1.56, 20.98], [1.83, 0.05, 20.98], [-0.0, 2.87, 21.97], [2.48, 1.43, 22.12], [0.9, 1.61, 23.08], [-1.54, 2.72, 23.08], [0.64, 4.28, 23.08], [2.48, 4.3, 23.71], [4.13, 1.42, 36.35], [2.47, 4.29, 34.18], [3.3, 2.85, 32.05], [4.14, 1.42, 29.91], [4.97, 0.01, 27.73], [0.87, 1.51, 25.6], [1.65, 2.86, 36.35], [2.47, 1.42, 34.18], [0.82, 4.29, 32.05], [1.66, 2.88, 29.91], [2.48, 1.44, 27.8], [3.36, 2.81, 25.6], [-0.84, 4.29, 36.35], [-0.01, 2.85, 34.18], [0.82, 1.42, 32.05], [-0.85, 4.3, 29.91], [0.0, 2.87, 27.8], [0.75, 4.31, 25.6]], "largest_force_eV_per_A": 0.062}, "run_times": ["structure search with the learned potential PET-MAD and D3 (58 atoms): 106 s on 16 vCPUs (Intel Xeon).", "r²SCAN+rVV10 potentials and edges of a bulk crystal in our DFT code (10 atoms): 5 s on 16 vCPUs (AMD EPYC).", "HSE06 band edges of a bulk crystal in our DFT code (10 atoms): 26 s on 16 vCPUs (Intel Xeon).", "r²SCAN+rVV10 relaxation of a slab in our DFT code, 3 runs (18 to 58 atoms): 13 to 179 s each on 16 vCPUs (AMD EPYC, Intel Xeon).", "r²SCAN+rVV10 single point of a slab in our DFT code, 3 runs (18 to 58 atoms): 32 to 115 s each on 16 vCPUs (AMD EPYC, Intel Xeon)."]}